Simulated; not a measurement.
{"formula": "Ba2CuIn3", "space_group": "Cm", "property": "orbital make-up of the electronic states", "method": {"name": "r²SCAN, with Löwdin's projections of the states", "program": "our DFT code", "known_error": "In our tests on 61 crystals, our DFT code and VASP agreed within 0.05 eV on a centre and 1 point on a share nine times in ten, but another choice of orbitals often changes a share by 10 to 60% of itself, and typically moves a centre by 0.1 eV, or by 0.3 for an early metal's d and 0.7 for a metal's p."}, "notes": ["Our DFT code projects the states on free atoms' orbitals, made orthogonal by Löwdin's method, and our own script averages over energy, so counts and shares are approximate.", "A shell's centre is the mean energy of the middle 80% of its filled states, over all its element's atoms, and its marks are the means around their 10% and 90% points. Its count includes its share of the bonds, so a formally empty shell has one too.", "Energies are from the Fermi level, and states are counted down to −12 eV, or −17 for Ba 5p, In 5s and In 5p. A shell may have gaps between its marks, so its centre is a mean and needn't be a level. Weight in a distant band can pull a mark far out, and the centre too.", "Densities of states are of both spins, and are converged to about 5%, except beside narrow peaks and in dips. Those at the Fermi level are averaged over about 0.1 eV, so beside a steep edge they take in its tail.", "The rest of the states lies in shells that aren't named, such as most elements' outer s, or in no orbital, as between the atoms. Most metals' empty p shells aren't projected on, so their neighbours' counts and shares take in part of that weight.", "The empty d shell of Ba is projected on for the shares, and not for the counts.", "The d shell of Ba is wide enough to take in part of the neighbours' states, so its weight at the Fermi level can be too high.", "These states are calculated without spin–orbit coupling, which would split Ba 5p and In 5p."], "caution": "The crystal's structure or ground state is in some doubt; see the notes after the results.", "values": {"filled_shells": {"Ba 5p": {"electrons_per_atom": 5.9, "centre_eV": -13.97, "lower_mark_eV": -14.4, "upper_mark_eV": -13.6}, "Cu 3d": {"electrons_per_atom": 9.8, "centre_eV": -2.59, "lower_mark_eV": -2.8, "upper_mark_eV": -2.2}, "In 5s": {"electrons_per_atom": 1.4, "centre_eV": -5.28, "lower_mark_eV": -7.1, "upper_mark_eV": -2.2}, "In 5p": {"electrons_per_atom": 2.6, "centre_eV": -1.91, "lower_mark_eV": -6.8, "upper_mark_eV": -0.3}}, "states_at_the_fermi_level_per_eV_per_atom": 0.69, "mean_states_per_eV_per_atom_in_ranges_from_the_fermi_level": {"−1.5 to 0 eV": 0.63, "−0.3 to 0 eV": 0.56, "0 to 0.3 eV": 0.66, "0 to 1.5 eV": 0.55}, "shares_at_the_fermi_level_percent": {"In 5p": 50, "Ba 5d": 36, "In 5s": 4, "Cu 3d": 3, "the rest": 8}, "states_at_the_fermi_level_per_eV_per_atom_of_its_element": {"Ba 5d": 0.74, "Cu 3d": 0.12, "In 5s": 0.051, "In 5p": 0.69}}, "structure": {"cell": {"a": 11.785, "b": 5.061, "c": 8.437, "beta": 133.98}, "sites": [["Ba", "2a", 0, 0, 0], ["Ba", "2a", 0.1218, 0, 0.6097], ["Cu", "2a", 0.3991, 0, 0.5637], ["In", "2a", 0.3922, 0, 0.2198], ["In", "2a", 0.6951, 0, -0.0042], ["In", "2a", 0.7415, 0, 0.406]], "relaxed_in": "r²SCAN", "starting_structure": "a guess, made by putting other elements into a known structure and scaling its cell"}, "ground_state": {"method": "r²SCAN", "program": "our DFT code", "energy_above_hull_meV_per_atom": 88, "magnetic_order": "ferromagnetic", "kind_of_order_is_decided_in_this_method": false}, "notes_on_the_results": {"notes": ["Within 1.5 eV of the Fermi level the density of states, per eV and atom and averaged over about 0.1 eV, is highest (1.09) at the upper end of that range. Within 1.5 eV of the Fermi level it is lowest (0.18) at +0.70 eV.", "The remaining notes are on the crystal's structure and ground state.", "The magnetic order is undecided, since no order with opposed spins was tried. DFT often gives a metal weak moments that the real one lacks, so this one's may not be real."]}, "run_times": {"this_property": ["Our DFT code, r²SCAN single point with density of states, 2 runs (6 atoms, 8×8×8 k-mesh, 15×15×15 k-mesh for the density of states, spin-polarised): 3.4 to 3.9 min each on 16 vCPUs (AMD EPYC).", "Of these, the runs added for the analysis of the shells (methods run: r²SCAN) used 62 vCPU-minutes.", "Of these, the runs added for the analysis of the Fermi level (methods run: r²SCAN) used 55 vCPU-minutes.", "A calculation may also rest on runs that weren't added for it."]}}